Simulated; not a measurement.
{"formula": "Mn2CrSe4", "space_group": "P1", "property": "magnetic ground state among collinear orders", "method": {"name": "r²SCAN", "program": "dft", "known_error": "On metals of V to Ni other than oxides and halides in our tests, it told rightly whether a magnet has a net moment or is an antiferromagnet in 82 of 96, made strong magnets' net moments 14% too large on average, and gave moments to 13 of 22 that have no magnetic order. Its competing phases and elements may have used any of our builds. Put on one zero, their energies agreed within 0.13 meV per atom in nine of ten, but about one magnetic run in fifty ended in another state."}, "notes": ["The moments are spins alone, and a site's is that within a sphere whose radius is about 0.4 of its atom's shortest bond.", "A label such as Cr1 counts that element's sites, in the structure's order.", "Plain r²SCAN's moments in the antiferromagnetic metals that we tested were about right where the measured ones are large, but 1 to 2 μB too high where those are about 2 μB or less. Plain r²SCAN also gives moments, small or large, to many metals that have no magnetic order."], "caution": "Some of these results are doubtful; see the notes after them.", "values": {"magnetic_order": "antiferromagnetic", "kind_of_order_is_decided_in_this_method": true, "net_moment_μB_per_formula_unit": 0.0, "site_moments_μB": {"Cr1": [3.03, -3.03], "Cr2": [2.94, -2.94], "Mn1": [3.58, -3.58], "Mn2": [3.74, -3.74], "Mn3": [3.59, -3.59], "Mn4": [3.81, -3.81], "Se1": [0.06, -0.06], "Se3": [0.04, -0.04], "Se4": [0.05, -0.05], "Se6": [0.07, -0.07]}, "list_of_orders": [{"order": "the ground state's order (spins opposed in all of the Cr1–Mn2 pairs at 3.05 Å, all of the Cr2–Mn2 pairs at 3.06 Å, all of the Mn1–Mn4 pairs at 3.08 Å, all of the Cr2–Mn3 pairs at 3.25 Å, all of the Mn2–Mn4 pairs at 3.25 Å, all of the Cr2–Mn1 pairs at 4.60 Å, all of the Mn1–Mn3 pairs at 4.63 Å and all of the Cr1–Mn3 pairs at 4.66 Å)", "energy_meV_per_magnetic_atom": -48}, {"order": "spins opposed in all of the Cr1–Mn2 pairs at 3.05 Å, all of the Cr2–Mn2 pairs at 3.06 Å, none of the Mn1–Mn4 pairs at 3.08 Å, all of the Cr2–Mn3 pairs at 3.25 Å, all of the Mn2–Mn4 pairs at 3.25 Å, all of the Cr2–Mn1 pairs at 4.60 Å, none of the Mn1–Mn3 pairs at 4.63 Å and none of the Cr1–Mn3 pairs at 4.66 Å", "energy_meV_per_magnetic_atom": -45}, {"order": "spins opposed in all of the Cr1–Mn2 pairs at 3.05 Å, none of the Cr2–Mn2 pairs at 3.06 Å, all of the Mn1–Mn4 pairs at 3.08 Å, all of the Cr2–Mn3 pairs at 3.25 Å, all of the Mn2–Mn4 pairs at 3.25 Å, none of the Cr2–Mn1 pairs at 4.60 Å, none of the Mn1–Mn3 pairs at 4.63 Å and all of the Cr1–Mn3 pairs at 4.66 Å", "energy_meV_per_magnetic_atom": -34}, {"order": "Cr opposed to Mn (spins opposed in all of the Cr1–Mn2 pairs at 3.05 Å, all of the Cr2–Mn2 pairs at 3.06 Å, none of the Mn1–Mn4 pairs at 3.08 Å, all of the Cr2–Mn3 pairs at 3.25 Å, none of the Mn2–Mn4 pairs at 3.25 Å, all of the Cr2–Mn1 pairs at 4.60 Å, none of the Mn1–Mn3 pairs at 4.63 Å and all of the Cr1–Mn3 pairs at 4.66 Å)", "energy_meV_per_magnetic_atom": -11.3}, {"order": "spins opposed in all of the Cr1–Mn2 pairs at 3.05 Å, all of the Cr2–Mn2 pairs at 3.06 Å, all of the Mn1–Mn4 pairs at 3.08 Å, none of the Cr2–Mn3 pairs at 3.25 Å, none of the Mn2–Mn4 pairs at 3.25 Å, none of the Cr2–Mn1 pairs at 4.60 Å, none of the Mn1–Mn3 pairs at 4.63 Å and none of the Cr1–Mn3 pairs at 4.66 Å", "energy_meV_per_magnetic_atom": 0}]}, "structure": {"cell": {"a": 6.914, "b": 6.943, "c": 6.862, "alpha": 92.34, "beta": 94.22, "gamma": 92.73}, "sites": [["Cr", "1a", 0, 0, 0], ["Cr", "1a", 0.3521, 0.7991, 0.8608], ["Mn", "1a", 0.1043, 0.3873, 0.8083], ["Mn", "1a", 0.1443, 0.6514, 0.2094], ["Mn", "1a", 0.7376, 0.5947, 0.9522], ["Mn", "1a", 0.9524, 0.7436, 0.601], ["Se", "1a", 0.166, 0.0466, 0.6908], ["Se", "1a", 0.2643, 0.5736, 0.5597], ["Se", "1a", 0.32, -0.0323, 0.1781], ["Se", "1a", 0.3958, 0.4825, 0.029], ["Se", "1a", 0.692, 0.9039, 0.7832], ["Se", "1a", 0.7823, 0.4253, 0.6416], ["Se", "1a", 0.8316, 0.8129, 0.251], ["Se", "1a", 0.9312, 0.3457, 0.1161]], "relaxed_in": "r²SCAN", "starting_structure": "a guess, made by putting other elements into a known structure and scaling its cell"}, "ground_state": {"method": "r²SCAN", "program": "dft", "energy_above_hull_meV_per_atom": 136}, "notes_on_the_results": {"notes": ["By their coarse meshes of k-points, the list's energies can be several meV off.", "The crystal's relaxation moved far from the starting structure.", "Another structure of this formula, one built by analogy with a form of Mn₂CrO₄, in space group Imma, lies 116 meV per atom below the crystal.", "Spins are opposed in all of the Cr1–Mn2 pairs at 3.04 Å and in none of the Cr1–Cr2 pairs at 3.06 Å.", "This is the lowest state found from 47 collinear starts. The list's distances and energies, per Cr or Mn atom, are from rougher runs with fewer k-points, on the structure relaxed from parallel spins. With the two compared states relaxed and with the full k-points, this state lies 59 meV per Cr or Mn atom below the state that parallel spins led to. Some spins of a parallel start turned over by themselves, so there is no relaxed parallel state to compare with. The list leaves out further states, from −30 up.", "The ground state's bands, in r²SCAN, touch or overlap only slightly, and that functional can close a real gap."]}}